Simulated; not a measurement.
{"formula": "BaGd2Si2S8", "space_group": "Cc", "property": "orbital make-up of the electronic states", "method": {"name": "r²SCAN, with Löwdin's projections of the states", "program": "our DFT code", "known_error": "In our tests on 61 crystals, our DFT code and VASP agreed within 0.05 eV on a centre and 1 point on a share nine times in ten, but another choice of orbitals often changes a share by 10 to 60% of itself, and typically moves a centre by 0.1 eV, or by 0.3 for an early metal's d and 0.7 for a metal's p."}, "notes": ["Our DFT code projects the states on free atoms' orbitals, made orthogonal by Löwdin's method, and our own script averages over energy, so counts and shares are approximate.", "A shell's centre is the mean energy of the middle 80% of its filled states, over all its element's atoms, and its marks are the means around their 10% and 90% points. Its count includes its share of the bonds, so a formally empty shell has one too.", "r²SCAN puts Gd's filled 4f states about 3 eV too high, and its empty ones too low.", "Energies are from the valence-band top, and states are counted down to −12 eV, or −17 for Ba 5p, Gd 5d, Si 3p and S 3p. A shell may have gaps between its marks, so its centre is a mean and needn't be a level. Weight in a distant band can pull a mark far out, and the centre too.", "The shares of the highest filled and the lowest empty state are means over any states that are degenerate with them. Those within 0.3 eV can differ, since a flatter band nearby can outweigh that state.", "The rest of the states lies in shells that aren't named, such as most elements' outer s, or in no orbital, as between the atoms. Most metals' empty p shells aren't projected on, so their neighbours' counts and shares take in part of that weight.", "The empty d shell of Ba is projected on for the shares, and not for the counts.", "The d shells of Ba and Gd are wide enough to take in part of the neighbours' states, so their weight in the filled states can be too high.", "These states are calculated without spin–orbit coupling, which would split Ba 5p and Gd 4f.", "The remaining notes are on the crystal's structure and ground state.", "The gap in r²SCAN is typically 20 to 30% too narrow, by our tests.", "r²SCAN can choose the wrong magnetic order, or give one to a crystal that really has none."], "caution": "The crystal's structure or ground state is in some doubt; see the notes after the results.", "structure": {"cell": {"a": 15.348, "b": 9.261, "c": 10.259, "beta": 120.29}, "sites": [["Ba", "4a", 0, 0.0644, 0], ["Gd", "4a", 0.1678, 0.4025, 0.4998], ["Gd", "4a", 0.3225, 0.0694, 0.011], ["Si", "4a", 0.2403, 0.2687, 0.2313], ["Si", "4a", 0.4036, 0.2231, 0.7695], ["S", "4a", 0.1658, 0.2652, 0.9902], ["S", "4a", 0.1759, 0.1448, 0.34], ["S", "4a", 0.2295, 0.4832, 0.2932], ["S", "4a", 0.255, 0.1484, 0.7016], ["S", "4a", 0.3825, 0.1789, 0.3005], ["S", "4a", 0.3845, 0.4287, 0.6711], ["S", "4a", 0.4866, 0.094, 0.701], ["S", "4a", 0.4885, 0.2175, 0.0104]], "relaxed_in": "r²SCAN", "starting_structure": "a guess, made by putting other elements into another crystal's structure, and relaxing or resizing it with learned potentials"}, "values": {"filled_shells": {"Ba 5p": {"electrons_per_atom": 6.0, "centre_eV": -11.84, "lower_mark_eV": -12.7, "upper_mark_eV": -11.2}, "Gd 5d": {"electrons_per_atom": 1.7, "centre_eV": null, "lower_mark_eV": null, "upper_mark_eV": -0.8}, "Gd 4f": {"electrons_per_atom": 7.1, "centre_eV": -4.57, "lower_mark_eV": -4.6, "upper_mark_eV": -4.5}, "Si 3p": {"electrons_per_atom": 2.2, "centre_eV": null, "lower_mark_eV": null, "upper_mark_eV": -2.9}, "S 3p": {"electrons_per_atom": 4.8, "centre_eV": -2.05, "lower_mark_eV": -4.6, "upper_mark_eV": -0.5}}, "shares_within_0.3_eV_of_the_valence_band_top_percent": {"S 3p": 90, "Gd 5d": 3, "Ba 5d": 2, "Gd 4f": 1, "Si 3p": 1, "the rest": 3}, "shares_within_0.3_eV_of_the_conduction_band_bottom_percent": {"Gd 4f": 97, "Gd 5d": 1, "S 3p": 1, "the rest": 1}, "shares_of_the_highest_filled_state_percent": {"S 3p": 90, "Gd 5d": 3, "Ba 5d": 3, "Gd 4f": 1, "the rest": 3}, "shares_of_the_lowest_empty_state_percent": {"Gd 4f": 97, "the rest": 2}}, "ground_state": {"method": "r²SCAN", "program": "our DFT code", "energy_above_hull_meV_per_atom": 0, "magnetic_order": "antiferromagnetic", "kind_of_order_is_decided_in_this_method": false}, "notes_on_the_results": {"notes": ["Part of Gd 5d lies far down, among the s bands, which pull its lower mark down to −11.9 eV, and can pull its centre too, which comes out at −3.27 eV, so neither is given as a value.", "Part of Si 3p lies far down, among the s bands, which pull its lower mark down to −12.4 eV, and can pull its centre too, which comes out at −6.66 eV, so neither is given as a value.", "The highest energy at which Ba 5p holds most of the states is −11.12 eV, and the next band begins 4.50 eV above that.", "The remaining notes are on the crystal's structure and ground state.", "The magnetic order is undecided, since the lowest states are too close to rank with confidence."]}, "run_times": {"this_property": ["Our DFT code, r²SCAN single point with density of states, 2 runs (26 atoms, 48 k-points, 448-point k-mesh for the density of states, spin-polarised): 14 to 16 min each on 16 vCPUs (Intel Xeon).", "Of these, the runs added for the analysis of the shells (methods run: r²SCAN) used 3.6 vCPU-hours.", "Of these, the runs added for the analysis of the band edges (methods run: r²SCAN) used 4.2 vCPU-hours.", "A calculation may also rest on runs that weren't added for it."]}}